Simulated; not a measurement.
{"formula": "Rb2VPoSe2", "space_group": "C2/m", "property": "effective masses", "method": {"name": "r²SCAN+rVV10 without spin–orbit coupling or phonons, as the bare bands' conductivity masses, averaged over each edge's carriers at 300 K", "program": "The DFT code and BoltzTraP2 26.3.1"}, "notes": ["A carrier's mass is the harmonic mean over directions.", "The distance to the next band is the least at one k-point, among the states within 0.1 eV of the edge.", "The masses are averaged over magnetic domains.", "Spin–orbit coupling on its heavy atoms can change the masses markedly.", "The moments are held in their order, which a real crystal may have lost at 300 K. Another order, even of nearly the same energy, can halve or double a heavy mass.", "Values are capped at 50 mₑ. A heavier mass is only rough, and the interpolation's noise can make it far too light.", "The remaining notes are on the crystal's structure and ground state.", "Nearly all the compounds of Po from which the hull is built are copies of like elements' compounds, so a missing competing phase is likelier than usual.", "Without a U, the gap in r²SCAN+rVV10 of a compound with moments on an open d shell can be several times too narrow.", "r²SCAN+rVV10 can choose the wrong magnetic order, or give one to a crystal that really has none."], "caution": "Some of these results are doubtful; see the notes after them.", "structure": {"cell": {"a": 13.989, "b": 7.353, "c": 10.239, "beta": 125.31}, "sites": [["Rb", "4i", 0.0762, 0, 0.3569], ["Rb", "4i", 0.2715, 0, 0.1534], ["V", "4i", 0.395, 0, 0.84], ["Po", "4i", 0.4008, 0, 0.592], ["Se", "4g", 0, 0.2437, 0], ["Se", "4i", 0.2092, 0, 0.7735]], "relaxed_in": "r²SCAN+rVV10", "starting_structure": "a guess, made by putting other elements into another crystal's structure, with its cell estimated from like compounds, by learned potentials and a fit to DFT's volumes"}, "values": {"electron_mass_mₑ": 2.3, "electron_masses_by_direction_mₑ": {"at 15° from the normal to the ab plane": 1.4, "at 15° from a": 2.7, "along b": 4.5}, "electron_density_of_states_mass_mₑ": 2.0, "effective_density_of_conduction_states_at_300_K_per_cm3": 7.3e+19, "distance_to_the_next_conduction_band_of_its_spin_eV": 0.08, "hole_mass_mₑ": 6.1, "hole_masses_by_direction_mₑ": {"along b": 2.8, "along c": 8.1, "normal to the bc plane": "over 50"}, "hole_density_of_states_mass_mₑ": 7.6, "effective_density_of_valence_states_at_300_K_per_cm3": 5.3e+20, "distance_to_the_next_valence_band_of_its_spin_eV": 0.0}, "ground_state": {"method": "r²SCAN+rVV10", "program": "dft", "energy_above_hull_meV_per_atom": 63, "magnetic_order": "antiferromagnetic"}, "notes_on_the_results": {"notes": ["Holes: 2.82 mₑ along b, 8.09 along c and 88 normal to the bc plane, with a harmonic mean of 6.12. Their density-of-states mass, with all bands and valleys, is 7.62 mₑ. At the edge's own wavevector, the next band of its spin lies 0.19 eV lower. Among the states within 0.1 eV of the edge, that vertical distance falls to zero.", "HSE06 puts a band edge in another valley, so the masses may differ from these.", "The gap of these bands, 0.73 eV, is well under HSE06's, 1.62, but HSE06 can overstate the gaps of such compounds, so either may be the nearer.", "The magnetic cell is twice as large as the crystal's primitive cell. That folds the bands, so the next band can be the same one, brought from another wavevector.", "The remaining notes are on the crystal's structure and ground state.", "The crystal's relaxation began in space group P-1 with 12 atoms in the primitive cell, and ended within 0.03 Å of the higher symmetry of space group C2/m.", "The ground state's band edges weren't searched for again with spin–orbit coupling, so its gap with that may be too wide."], "on_the_method": {"known_error": "We have no test on magnets or on bands as narrow as its holes', whose masses depend strongly on the functional, and whose real carriers often hop as small polarons."}}, "run_times": {"this_property": ["r²SCAN+rVV10 single point with band energies, 6 runs (24 atoms, 60 k-points, spin-polarised): from 6.2 min (bands at 283 k-points) to 18 min (bands at 320 k-points) on 16 vCPUs, summing to 72 min.", "BoltzTraP2, band interpolation and Boltzmann transport (24 atoms, 12 bands, 559 irreducible k-points): 5 s on 4 vCPUs (Intel Xeon).", "Together these used 19 vCPU-hours."]}}